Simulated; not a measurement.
{"title": "Electromigration: the electrons' wind on Si as it jumps into a vacancy of Pd2Si", "method": "Plane-wave PAW DFT, at 570 eV with a Fermi–Dirac smearing of 0.1 eV and no spin–orbit coupling, in a cell of 108 sites at the cold lattice. The functional is r²SCAN, and the jump's ends were shaken before they relaxed.", "host": {"formula": "Pd2Si", "structure": "Fe2P type", "space group": "P-62m (189)", "a, b and c in r²SCAN, Å": [6.471, 6.471, 3.502], "note": "In r²SCAN this crystal distorts easily beside a defect, by an amount that depends on the cell's shape."}, "jump": {"sites": "from the Si site 2c to another", "length, Å": 3.5, "in units of a, b and c": [0.0, 0.0, 1.0]}, "no result": "Beside the vacancy another atom leaves its site by over 1 Å, so this isn't one atom's jump.", "structures, in r²SCAN": {"crystal": {"primitive vectors, Å": [[0.0, 0.0, 3.502], [6.4713, 0.0, 0.0], [-3.2356, 5.6043, 0.0]], "atoms, Å": ["Si 0 3.7362 0", "Si 3.2356 1.8681 0", "Si 0 0 1.751", "Pd 4.7587 0 0", "Pd -2.3794 4.1212 0", "Pd 0.8563 1.4831 0", "Pd 2.5472 0 1.751", "Pd -1.2736 2.2059 1.751", "Pd 1.9621 3.3984 1.751"], "supercell, in primitive vectors": [[0, 2, 1], [0, -1, -2], [-4, 0, 0]]}, "the jump's two sites, Å": [[0.0, 3.7362, 0.0], [0.0, 3.7362, 3.502]]}, "run_times": ["r²SCAN relaxation of the perfect crystal (9 atoms): 19 s on 8 vCPUs (AMD EPYC).", "r²SCAN relaxations and nudged elastic band in the DFT code (107 atoms): 361 s on 16 vCPUs (AMD EPYC)."]}